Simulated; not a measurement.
{"property": "energy of slip along a plane", "host": "BeO", "host_structure": "wurtzite", "slip": "slip by 1/3[-1 2 -1 0] on (1 0 -1 0)", "series": ["The slip by 1/3[-1 2 -1 0] on (1 0 -1 0) in wurtzite crystals", "Slip in wurtzite BeO"], "definition": "It's the generalised stacking-fault energy: the excess over the perfect crystal, for each unit of area, as the crystal above a plane slips on that below. Its highest value is the unstable fault energy, and isn't a dislocation's Peierls barrier. On the straight path the atoms and the cell relax only along the normal. Its second half mirrors its first. On the free path they also relax sideways, at right angles to the vector. No atom relaxes along the vector, and the plane keeps its smallest cell, so a lower route may exist. Where the plane has unlike gaps between its layers of atoms, the curve is for one of them, which the structure shows.", "method": "r²SCAN, with plane waves and PAW, in a leaning periodic cell of 36 atoms with no vacuum, and one slip plane in its 21 Å. The learned potential PET-MAD mapped 99 shifts, up to 0.9 Å to either side of the straight path. Its lowest route gave the free path's starts. The plane waves faded out smoothly about a cutoff of 540 eV, with Gaussian smearing of 0.05 eV, and energies are taken to zero width. It was relaxed on 10×6×1 k-points, and its energy is on 17×11×1. The DFT code's search for lower electronic states ran on each final structure, and included magnetic ones. HSE06, PBEsol and LDA repeated the highest points as single points on r²SCAN's structures, at 510, 510 and 510 eV. The structures were scaled by 1.000 for PBEsol and 0.990 for LDA, which brings the pure host to that functional's own volume. HSE06 took the coarser mesh, and its energies add r²SCAN's change from that to the finer one. There is no spin–orbit coupling, and no vibration or temperature. Neighbours are listed out to 2.00 Å, or to 1.22 times the nearest one's distance if that is more.", "known_errors": "The energy of slip hasn't been checked against measurements. Cells half as long again moved six curves' tops by 0.3% on average. A search on a wider grid, with about four times the points, found no lower unbroken path for any of 20 curves drawn at random.", "geometry_r2SCAN": {"vector_in_the_printed_cells_ang": [-2.691, 0.0, 0.0], "its_length_ang": 2.691, "gap_between_the_atomic_planes_ang": 1.554}, "straight_path": {"highest_energy_mJ_per_m2": {"r2SCAN": 2681, "HSE06": 2704, "PBEsol": 2567, "LDA": 2733}, "agreement": "The methods agree on the sign. They span 166, or 6% of their mean size.", "its_share_of_the_vector": 0.5, "steepest_slope_r2SCAN_GPa": 34.36, "curve_r2SCAN": {"share_of_the_vector": [0.1, 0.2, 0.3, 0.4, 0.5], "energy_mJ_per_m2": [265, 986, 1887, 2506, 2681], "restoring_stress_GPa": [19.27, 32.64, 31.08, 14.01, 0.0], "expansion_along_the_normal_ang": [0.02, 0.07, 0.16, 0.29, 0.36], "gap_on_the_mesh_eV": [8.65, 8.4, 8.08, 7.67, 7.45], "shortest_distance_across_the_plane_ang": ["Be–O 1.67", "Be–O 1.75", "O–Be 1.93", "Be–O 2.22", "O–Be 2.45"]}, "at_the_highest_point_r2SCAN": {"on_the_coarser_mesh_mJ_per_m2": 2681, "nearest_inequivalent_atoms": [{"element": "Be", "height_ang": -1.09, "neighbours_ang": "2 O at 1.608, 1 O at 1.654", "bader_charge_e": 1.77}, {"element": "O", "height_ang": -0.99, "neighbours_ang": "2 Be at 1.632, 1 Be at 1.654", "bader_charge_e": -1.74}, {"element": "O", "height_ang": 0.89, "neighbours_ang": "2 Be at 1.632, 1 Be at 1.654", "bader_charge_e": -1.74}, {"element": "Be", "height_ang": 0.99, "neighbours_ang": "2 O at 1.608, 1 O at 1.654", "bader_charge_e": 1.77}, {"element": "Be", "height_ang": 1.64, "neighbours_ang": "2 O at 1.632, 1 O at 1.652, 1 O at 1.683", "bader_charge_e": 1.76}, {"element": "O", "height_ang": 1.69, "neighbours_ang": "2 Be at 1.608, 1 Be at 1.652, 1 Be at 1.659", "bader_charge_e": -1.78}], "cell_ang": [[2.691, 0.0, 0.0], [0.0, 4.371, 0.0], [0.0, 0.0, 21.335]], "atoms_ang": ["Be 0.000 0.002 0.576", "O 0.000 2.721 0.576", "Be 1.345 2.187 1.352", "O 1.345 0.536 1.353", "Be 1.345 0.002 2.908", "O 1.345 2.721 2.906", "Be 0.000 2.187 3.678", "O 0.000 0.536 3.684", "Be 0.000 0.002 5.246", "O 0.000 2.721 5.235", "Be 1.345 2.187 5.993", "O 1.345 0.536 6.016", "Be 1.345 0.002 7.612", "O 1.345 2.721 7.564", "Be 0.000 2.187 8.263", "O 0.000 0.536 8.364", "Be 1.345 0.002 10.340", "O 1.345 2.721 10.238", "Be 0.000 2.187 10.991", "O 0.000 0.536 11.039", "Be 0.000 0.002 12.610", "O 0.000 2.721 12.587", "Be 1.345 2.187 13.357", "O 1.345 0.536 13.368", "Be 1.345 0.002 14.924", "O 1.345 2.721 14.919", "Be 0.000 2.187 15.694", "O 0.000 0.536 15.697", "Be 0.000 0.002 17.251", "O 0.000 2.721 17.250", "Be 1.345 2.187 18.026", "O 1.345 0.536 18.027", "Be 1.345 0.002 19.581", "O 1.345 2.721 19.580", "Be 0.000 2.187 20.357", "O 0.000 0.536 20.357"]}}, "free_path": {"highest_energy_mJ_per_m2": {"r2SCAN": 2467, "HSE06": 2447, "PBEsol": 2432, "LDA": 2642}, "agreement": "The methods agree on the sign. They span 210, or 8% of their mean size.", "its_share_of_the_vector": 0.5, "curve_r2SCAN": {"share_of_the_vector": [0.1, 0.2, 0.3, 0.4, 0.5, 0.6, 0.7, 0.8, 0.9], "energy_mJ_per_m2": [265, 985, 1876, 2372, 2467, 2372, 1876, 985, 265], "restoring_stress_GPa": [19.27, 32.62, 29.52, 8.2, 0.0, -8.2, -29.52, -32.62, -19.27], "expansion_along_the_normal_ang": [0.02, 0.07, 0.17, 0.39, 0.49, 0.39, 0.17, 0.07, 0.02], "move_to_the_side_ang": [0.0, 0.0, 0.0, 0.0, -0.01, 0.0, 0.0, 0.0, 0.0], "gap_on_the_mesh_eV": [8.65, 8.4, 8.07, 7.6, 7.43, 7.6, 8.07, 8.4, 8.65], "shortest_distance_across_the_plane_ang": ["O–Be 1.67", "O–Be 1.75", "Be–O 1.96", "Be–O 2.42", "Be–O 2.67", "Be–O 2.42", "Be–O 1.96", "O–Be 1.75", "O–Be 1.67"]}, "at_the_highest_point_r2SCAN": {"on_the_coarser_mesh_mJ_per_m2": 2467, "nearest_inequivalent_atoms": [{"element": "Be", "height_ang": -1.26, "neighbours_ang": "1 O at 1.540, 2 O at 1.605", "bader_charge_e": 1.76}, {"element": "O", "height_ang": -1.1, "neighbours_ang": "1 Be at 1.540, 2 Be at 1.615", "bader_charge_e": -1.74}, {"element": "O", "height_ang": 0.95, "neighbours_ang": "1 Be at 1.540, 2 Be at 1.615", "bader_charge_e": -1.74}, {"element": "Be", "height_ang": 1.1, "neighbours_ang": "1 O at 1.540, 2 O at 1.605", "bader_charge_e": 1.76}, {"element": "Be", "height_ang": 1.66, "neighbours_ang": "2 O at 1.615, 1 O at 1.665, 1 O at 1.701", "bader_charge_e": 1.76}, {"element": "O", "height_ang": 1.71, "neighbours_ang": "2 Be at 1.605, 1 Be at 1.665, 1 Be at 1.679", "bader_charge_e": -1.77}], "cell_ang": [[2.691, 0.0, 0.0], [0.0, 4.371, 0.0], [0.0, 0.005, 21.464]], "atoms_ang": ["Be 0.000 0.005 0.510", "O 0.000 2.724 0.510", "Be 1.345 2.190 1.286", "O 1.345 0.539 1.286", "Be 1.345 0.007 2.842", "O 1.345 2.725 2.840", "Be 0.000 2.189 3.612", "O 0.000 0.540 3.617", "Be 0.000 0.012 5.181", "O 0.000 2.725 5.170", "Be 1.345 2.184 5.922", "O 1.345 0.541 5.947", "Be 1.345 0.018 7.565", "O 1.345 2.725 7.511", "Be 0.000 2.096 8.119", "O 0.000 0.564 8.272", "Be 1.345 -0.090 10.482", "O 1.345 2.749 10.328", "Be 0.000 2.203 11.036", "O 0.000 0.540 11.089", "Be 0.000 -0.001 12.678", "O 0.000 2.728 12.654", "Be 1.345 2.198 13.419", "O 1.345 0.542 13.430", "Be 1.345 0.006 14.988", "O 1.345 2.728 14.983", "Be 0.000 2.194 15.758", "O 0.000 0.542 15.760", "Be 0.000 0.008 17.315", "O 0.000 2.728 17.313", "Be 1.345 2.194 18.090", "O 1.345 0.543 18.090", "Be 1.345 0.009 19.644", "O 1.345 2.729 19.644", "Be 0.000 2.194 20.420", "O 0.000 0.544 20.421"]}}, "perfect_crystal_r2SCAN": {"space_group": "P6_3mc (186)", "unstrained_cell_to_which_the_indices_refer": {"a_ang": 2.691, "b_ang": 2.691, "c_ang": 4.371, "alpha": 90.0, "beta": 90.0, "gamma": 120.0}, "bulk_modulus_at_fixed_shape_and_sites_GPa": 225, "unstrained_gap_eV": 8.56, "atoms": [{"element": "Be", "neighbours_ang": "3 O at 1.643, 1 O at 1.651", "bader_charge_e": 1.76}, {"element": "O", "neighbours_ang": "3 Be at 1.643, 1 Be at 1.651", "bader_charge_e": -1.76}]}, "run_times": ["r²SCAN relaxation of the perfect crystal, in the DFT code (4 atoms): 10 s on 8 vCPUs (AMD EPYC).", "a search of paths of slip on the learned potential PET-MAD (24 atoms): 47 s on 16 vCPUs (AMD EPYC).", "r²SCAN single points of the perfect crystal, in the DFT code (36 atoms): 174 s on 8 vCPUs (AMD EPYC 9755).", "r²SCAN relaxations and single points along a slip, in the DFT code, 14 runs (36 atoms): 37 to 225 s each on 16 vCPUs (AMD EPYC, Intel Xeon, Intel Xeon 6975P-C).", "HSE06 single points on r²SCAN's structures, in the DFT code (36 atoms): 388 s on 16 vCPUs (AMD EPYC 9755).", "PBEsol search for the perfect crystal's volume, in the DFT code (4 atoms): 4 s on 8 vCPUs (AMD EPYC).", "PBEsol single points on r²SCAN's structures, in the DFT code (36 atoms): 75 s on 16 vCPUs (AMD EPYC).", "LDA search for the perfect crystal's volume, in the DFT code (4 atoms): 4 s on 8 vCPUs (AMD EPYC).", "LDA single points on r²SCAN's structures, in the DFT code (36 atoms): 81 s on 16 vCPUs (Intel Xeon 6975P-C)."]}